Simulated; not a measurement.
{"title": "Diffusion of Re through orthorhombic MoN, as an interstitial", "series": ["Guests in orthorhombic MoN, between the sites", "Re in conducting nitrides, between the sites"], "method": "Plane-wave PAW DFT in our DFT code, in a neutral periodic cell of the ideal crystal, of fixed size, at 0 K, with no zero-point energy or spin–orbit coupling. The learned potentials PET-MAD-S 1.6 and PET-OMat-S 1.0 proposed starting structures, and give none of the values. r²SCAN relaxed them with quicker settings: a 2×2×2 k-mesh, a smearing of 0.2 eV, coarser grids, larger cores for a host's late metals, and plane waves that fade out around 390 eV. r²SCAN's energies are single points at those structures, on a 7×7×6 mesh (interpolated from a coarser one) with that cutoff at 510 eV and a search for lower electronic and magnetic states, and are extrapolated from a smearing of 0.1 eV to none. PBEsol, RPBE and optB86b-vdW gave single points on the coarse mesh, with spin only where r²SCAN has moments and with those structures stretched to each one's own lattice, and take r²SCAN's correction for the mesh.", "search": "As the barrier was high, each potential led a search of its own. In the one that is kept, the potential found 14 forms and tried 71 paths between them. Over both, r²SCAN made 65 relaxations, screened the saddles that could matter by single points, and made 52 climbing-image elastic bands, from bent starts. No saddle's vibrations were calculated. The search lets the guest push out a host atom that stays near, but adds no other defect to the ideal crystal. This is diffusion through the perfect lattice, while in a real film grain boundaries are often much faster.", "definitions": "The migration barrier is the highest saddle of the lowest path found on which the guest can travel without end, over the defect's lowest form. The highest saddle over the guest's own element is the solution energy plus the barrier. The guest comes from hexagonal close-packed Re. A relaxation volume is by how much the defect would swell the crystal at a fixed shape (which the bulk modulus also assumes), and directions are on the conventional cell's three axes.", "known_errors": "Interstitials' barriers in compounds haven't been checked against measurements. In tests, a final mesh 1.6 times as dense moved 9 barriers by 0.01 eV on average (0.4% of their size, and 0.03 eV at most), and 21 vacancies' formation energies by 0.03 eV on average (1.4% of their size, and 0.13 eV at most). Cells of twice the size moved 14 barriers by 0.09 eV on average (3.0% of their size, and 0.39 eV at most), and 12 vacancies' formation energies by 0.07 eV on average (2.3% of their size, and 0.29 eV at most). VASP in our DFT code's place moved 7 barriers by 0.01 eV on average (0.3% of their size, and 0.02 eV at most), and 4 vacancies' formation energies by 0.01 eV on average (0.3% of their size, and 0.02 eV at most). The search can miss a lower path or form. Of 53 routes that a test searched again, twice as hard and with other potentials, 4 ended with a saddle or a resting form over 0.1 eV lower, and 2 with one that much higher, by up to 23% of the barrier. ", "doubts": ["Some of these results are doubtful; see the notes after them."], "host": {"name": "orthorhombic MoN", "structure": "MnP type, a distortion of the NiAs stacking, as a model of the hexagonal δ phase, which is unstable at 0 K in r²SCAN", "space_group": "Pnma (62)", "r²SCAN lattice constants, Å": [5.619, 2.854, 5.016], "r²SCAN bulk modulus, GPa": 355, "supercell": "96 sites, at least 10.24 Å from their images", "formation energy, eV per atom": {"r²SCAN": -0.51, "PBEsol": -0.61, "RPBE": -0.22, "optB86b-vdW": -0.59}, "r²SCAN mean Bader charges, e": {"Mo": 1.48, "N": -1.48}, "r²SCAN chemical potentials, in eV from the pure elements'": {"Mo-rich": {"Mo": 0.0, "N": -1.03}, "N-rich": {"Mo": -1.03, "N": 0.0}}}, "values": {"migration barrier, eV": {"r²SCAN": 3.44, "PBEsol": 3.82, "RPBE": 3.39, "optB86b-vdW": 3.63}, "solution energy, eV": {"r²SCAN": 8.36, "PBEsol": 8.09, "RPBE": 7.61, "optB86b-vdW": 7.97}, "highest saddle over the guest's own element, eV": {"r²SCAN": 11.81, "PBEsol": 11.91, "RPBE": 11.0, "optB86b-vdW": 11.59}, "directions": "That barrier is for travel along [0 1 0] or any equivalent.", "migration barrier in all three dimensions (an upper bound), eV": {"r²SCAN": 3.48, "PBEsol": 3.82, "RPBE": 3.39, "optB86b-vdW": 3.63}, "agreement": "r²SCAN, PBEsol, RPBE and optB86b-vdW put the migration barrier from 3.39 to 3.82 eV, a spread of 12% of r²SCAN's value."}, "rates": {"about": "Each is log₁₀ of a rate in s⁻¹, as ν exp(−E/kT) with that functional's energy. ν is 3.6 THz, the frequency in a sine-shaped well of the limiting hop's r²SCAN height, length and mass. That leaves out the entropy and the number of equivalent hops, which can add two or more decades, and an error of 0.1 eV is 0.75 decades at 400 °C.", "one interstitial's passages over the highest saddle": {"100 °C": {"r²SCAN": -33.9, "PBEsol": -39.1, "RPBE": -33.2, "optB86b-vdW": -36.4}, "400 °C": {"r²SCAN": -13.2, "PBEsol": -16.1, "RPBE": -12.8, "optB86b-vdW": -14.6}, "800 °C": {"r²SCAN": -3.6, "PBEsol": -5.4, "RPBE": -3.4, "optB86b-vdW": -4.5}}}, "the lowest form, in r²SCAN": {"form": "The guest lies off the sites, 1.66 Å from the nearest.", "guest's nearest atoms' distances, Å": {"N": [1.9, 1.9, 1.92], "Mo": [2.47]}, "guest's Bader charge, e": 0.79, "guest's Bader volume, Å³": 11.1, "guest's moment, μB": 0.0, "relaxation volume, Å³": 23.2, "atoms around the guest (x y z from it, Å)": "N 0.10 1.63 -0.97; N 0.07 -1.63 -0.98; N -0.19 0.00 1.91; Mo -1.56 -1.68 0.91; Mo -1.54 -0.01 -1.94; Mo 1.55 1.67 0.99; Mo -1.58 1.67 0.93; Mo 1.56 -1.65 1.02; Mo 1.54 0.00 -1.99; N 2.75 0.00 -0.03; N -2.94 0.00 -0.04; N -0.08 2.86 1.71; N -0.08 -2.86 1.71; N -0.01 0.00 -3.43"}, "the highest saddle, in r²SCAN": {"on a hop in which": "the guest moves 2.37 Å and an atom of Mo moves 1.47 Å", "guest's nearest atoms' distances, Å": {"N": [1.91, 2.13], "Mo": [2.14, 2.28]}, "guest's Bader charge, e": 0.68, "guest's Bader volume, Å³": 12.7, "guest's moment, μB": 0.0, "relaxation volume, Å³": 25.9, "atoms around the guest (x y z from it, Å)": "N 1.75 -0.76 -0.16; N -1.84 0.65 0.83; Mo 0.01 1.38 -1.64; Mo -0.39 -1.00 2.01; N -1.51 -0.74 -1.84; Mo -0.28 -2.32 -0.92; N 1.30 2.23 -0.05; Mo -0.25 2.27 1.50; N 1.05 0.71 2.46; N -1.77 -2.18 0.73; Mo 2.67 0.84 -1.12; Mo 2.57 -0.67 1.74; Mo -2.98 0.62 -1.06; N 1.37 0.68 -2.87; N -1.76 2.24 -1.78; N 1.17 -2.18 2.43"}, "path": {"about": "Energies here are r²SCAN's with the quicker settings, over form A, which is the lowest with the final ones. These hops can be repeated without end, and each round advances the guest by 1.43 Å along [0 1 0] on average.", "forms": {"A": {"energy, eV": 0.0, "form": "The guest lies off the sites, 1.66 Å from the nearest."}, "B": {"energy, eV": 0.74, "form": "The guest lies off the sites, 0.81 Å from the nearest. Empty or shared site: Mo (0.8 Å from the guest). An atom of Mo (2.3 Å from the guest) lies off the sites, 1.91 Å from an atom of N."}}, "hops": [{"from": "A", "to": "B", "in which": "the guest moves 1.32 Å and an atom of Mo moves 1.15 Å", "top, eV": 0.99}, {"from": "B", "to": "A", "in which": "the guest moves 2.37 Å and an atom of Mo moves 1.47 Å", "top, eV": 3.38}]}, "notes_on_the_results": {"doubts": ["With the quicker settings the perfect supercell distorts by itself, and gains 0.07 eV. Its defects may distort it differently, so their energies are uncertain by about that much."]}, "run_times": ["r²SCAN relaxation of the perfect supercell, in our DFT code (96 atoms): 48 s on 16 vCPUs (AMD EPYC).", "r²SCAN single points at the full cutoff, on the fine mesh with a search for lower electronic states, and on the coarse mesh, in our DFT code (96 atoms): 607 s on 16 vCPUs (AMD EPYC).", "single points in PBEsol, RPBE, optB86b-vdW, in our DFT code (96 atoms): 63 s on 8 vCPUs (AMD EPYC).", "relaxations of a reference crystal or molecule in each functional, in our DFT code, 8 runs (1 to 8 atoms): 6 to 66 s each on 8 vCPUs (AMD EPYC).", "a search for forms and paths with the learned potential PET-OMat-S 1.0, which only proposes structures (97 atoms): 1,345 s on 8 vCPUs (AMD EPYC).", "a stretch of the search for the lowest path, which is many r²SCAN relaxations and elastic bands, in our DFT code, 2 runs (97 atoms): 1,132 to 1,382 s each on one H100.", "a search for forms and paths with the learned potential PET-MAD-S 1.6, which only proposes structures (97 atoms): 2,615 s on 8 vCPUs (Intel Xeon).", "r²SCAN single points at the full cutoff, on the fine mesh with a search for lower electronic states, and on the coarse mesh, in our DFT code, 3 runs (97 atoms): 19 to 22 s each on one H100.", "single points in PBEsol, RPBE, optB86b-vdW, in our DFT code (97 atoms): 16 s on one H100."]}